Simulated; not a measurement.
{"formula": "Sc5BTe4", "space_group": "I4/m", "property": "Bader charges", "method": {"name": "r²SCAN, with Bader's analysis of the density", "program": "our DFT code", "known_error": "In our tests on over 100 crystals, our DFT code's and VASP's mean charges of an element differed by 0.01 e in the median, and by about 0.3 e at most, in perchlorates, where our DFT code's match a calculation with all the electrons."}, "notes": ["Sites are numbered by element in the order of the structure's list, and are given only where an element's atoms differ by 0.05 e or more.", "A Bader charge is not an oxidation state: in a salt it's usually smaller, and in an alloy it also counts how the atoms share the space.", "Our own script averages the atoms' charges, and gives any maximum of the density on a bond between two like atoms of a non-metal or metalloid to those atoms.", "Electrons between the atoms, as in an electride, count as an atom's unless the density has a maximum there.", "The values leave out spin–orbit coupling."], "caution": "The crystal's structure or ground state is in some doubt; see the notes after the results.", "values": {"mean_charges_e": {"Sc": 1.56, "B": -2.36, "Te": -1.36}, "charges_of_unlike_sites_e": {"Sc1": 1.61, "Sc2": 1.55}, "mean_basin_volumes_Å3": {"Sc": 12.3, "B": 25.5, "Te": 37.8}}, "structure": {"cell": {"a": 9.15, "c": 5.693}, "sites": [["Sc", "2a", 0, 0, 0], ["Sc", "8h", 0.2574, 0.4144, 0], ["B", "2b", 0, 0, 0.5], ["Te", "8h", 0.0917, 0.6939, 0]], "relaxed_in": "r²SCAN", "starting_structure": "a guess, made by putting other elements into a known structure and scaling its cell"}, "ground_state": {"method": "r²SCAN", "program": "our DFT code", "energy_above_hull_meV_per_atom": 54, "magnetic_order": "antiferromagnetic"}, "notes_on_the_results": {"notes": ["The remaining notes are on the crystal's structure and ground state.", "Only some starts reach its moments, and DFT often gives such a metal moments that the real one lacks, so this one's may not be real."]}, "run_times": {"this_property": ["Our DFT code, r²SCAN single point with Bader charges (20 atoms, 180 k-points, spin-polarised): 82 s on 16 vCPUs (AMD EPYC)."]}}